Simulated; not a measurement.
{"what_changes": "the co-reactant", "about": "These values are gathered from the members' own records, and the series may have further members that aren't given here. A pair of members is compared in the methods that have both. The methods disagree on it if two put it in opposite orders, each by more than any stated margin, and it's otherwise too close to tell if one is within that margin. Signs are counted likewise. A percentage is null where the mean size is within the margin. Agreement between methods doesn't show that they're right.", "quantities": [{"quantity": "the lowest temperature at which the film grows, limited or not, in K", "methods_and_checks": ["Our own mean-field simulations of thermal ALD on one face of the film, every 25 °C from 50 to 650 °C, with rate constants from plane-wave DFT: rev-vdW-DF2's structures and vibrations, and each functional's single points. The model has only the film's own surface and buries free carbon only where a quantity says so, so it can miss the decomposition that ends a real window. It assumes that by-products never return, so that an uphill cycle can run, that a dose of Si or B limits itself, and that just one layer of a compound film can react in a cycle, and mixes freely. It also assumes that H and a co-reactant's own species don't crowd the precursor's, though in DFT's layers they do. Many windows rest on that, so a note gives rev-vdW-DF2's value with shared crowding where it differs. Each cycle has its own list of steps, whose choice can change a carbon-bearing precursor's growth hundreds of times, and decide whether there is any. A full layer can jam, since a step's products need their whole size in it, which can give a false lack of growth. Growth can be very sensitive to those sizes: making one residue 7% smaller cut one cycle's a hundredfold, and giving fragments that differ only in H their own sizes, in place of one, moved some onsets by over 200 K, in several functionals alike. Growth counts as the film's where it's near its composition, the precursor doesn't go on depositing with its residues, and no one foreign solid stays favoured, with over one atom a nm² of its foreign elements on the face, through all the doses (in unlimited growth, the precursor's) of the last cycle, or of most of the last ones where they swing. One usually is after some dose, so a real film may be impure. Growth doesn't count as self-limited where a longer dose of the precursor, or of a co-reactant with Al or Zn, was found to raise the deposit steeply, to several layers. All four functionals put every checked deposition from a halide, a carbonyl or RuO4 too far uphill, by about half of its enthalpy's mean size, so a lack of growth, or etching, may be false even where they agree. This model missed our pass mark against published processes (70% of each outcome right, and temperatures within 50 K, better than guessing their median and 75% in order). So did an earlier version, whose cases guided its changes. It ran at its own doses, on flat faces, and is fitted to no case, but wasn't built blind to any. Growth counted, self-limited or not, at any temperature that the paper tried, unless one foreign solid stayed favoured. The figures are rev-vdW-DF2's. Its new cases are too few for a pass. Of 6 processes that grew the metal, it grew it in 3, but all of those are just old cases with one more dose. In 6 that grew an oxide or a nitride, it grew no metal, but nothing else either. For 7 precursors, its temperatures of decomposition were a mean 219 K from the published ones (42% of the absolute temperature; +162 K with its sign), or 120 K (23%; +40 K) if their carbon can become graphite, against 85 K for guessing their median. Many of the published ones are only upper bounds, and one is disputed. On the old cases, which are no test of the changes, it grew the metal in 19 of the 24 that did (RPBE in 4, and rev-vdW-DF2 in 2 if every adsorbate crowds every other), and wrongly in 3 of the 11 that didn't. It was off by 78 K (16%; +58 K) in 18 lowest reported temperatures of growth, against 47 K for guessing, and by 267 K (50%; +255 K) in 8 of decomposition, or 126 K (24%; +37 K) with graphite, against 86 K. Temperatures outside 50 to 650 °C count as those ends, and without graphite 9 of the 15 precursors didn't decompose below 650 °C. Most of the processes that grew the metal burn the ligands of Ru, Rh or Ir, and none confirms the model's growth from a chloride, or of a silicide or an aluminide. The model also missed our pass mark on published processes for Co, Cu, Ni, Pt, W and four nitrides, with no silicide or aluminide among them. They were listed beforehand, but the model was then changed after runs on closely related cycles, and a few weren't calculated. In rev-vdW-DF2 it grew the metal in 13 of 15 that did (7 if every adsorbate crowds every other, and 4 in RPBE), though two of those were only a Cu precursor's own decomposition. The count stayed at 13 until more of nitrogen's steps were added, which made it 14, but that came after these results had been seen, so the gain is no test. It grew the metal in just 2 of 12 more that had been set aside as poorer tests. It grew a conducting nitride in 2 of 10 that did, and only from 450 °C. Of 28 that gave an oxide, another nitride or nothing, it wrongly grew the conductor in 11 (4 with that crowding), and nothing in 14. With O₂ or O₃ as the only co-reactant, all 12 processes of Co, Cu, Ni and W really gave oxides, but it gave the metal in 7. It was off by a mean 122 K (23% of the absolute temperature; +89 K with its sign) in 11 lowest reported temperatures of growth, most of all on the nitrides, against 79 K for guessing their median. In 11 temperatures of decomposition, many only bounds and none on Cu or Ni, it was off by 264 K (51%; +264 K), or 135 K (26%; +84 K) with graphite, against 66 K. Those figures count as 650 °C the 2 that didn't grow below that, and the 7 that didn't decompose (1 with graphite)."], "members": [{"member": "Si2Cl6 and then H2", "note": "None up to 923 K in RPBE. With shared crowding, none. For this halide the functionals may err downhill. rev-vdW-DF2's enthalpy of 1/2 [CoCl2]2(g) → Co(s) + Cl2(g) at 25 °C is 0.99 eV, 40% under ωB97M-V's 1.66 (which uses the metal's measured sublimation), and optB88-vdW's is near it. So their growth, above all by the precursor alone, may be false or begin too cold. Any metal from the precursor by itself grows at this compound face's rates, though it would soon cover the face, so such growth may be false. The model doesn't let it, so any growth there may be false. Growth counts as self-limited at 375 to 600 °C in r²SCAN+rVV10, though it's unlimited at a lower temperature. Only thresholds tell the two apart, so it may still rise in step with the dose.", "rev-vdW-DF2": 448.0, "optB88-vdW": 448.0}, {"member": "Si2H6", "note": "None up to 923 K in rev-vdW-DF2, r²SCAN+rVV10, optB88-vdW and RPBE. For this halide the functionals may err downhill. rev-vdW-DF2's enthalpy of 1/2 [CoCl2]2(g) → Co(s) + Cl2(g) at 25 °C is 0.99 eV, 40% under ωB97M-V's 1.66 (which uses the metal's measured sublimation), and optB88-vdW's is near it. So their growth, above all by the precursor alone, may be false or begin too cold. Any metal from the precursor by itself grows at this compound face's rates, though it would soon cover the face, so such growth may be false. The model doesn't let it, so any growth there may be false. Whether the film grows up to 400 °C in rev-vdW-DF2 is reversed if a metal atom can join or leave the film with one halogen, as at a kink."}, {"member": "Si3H8", "note": "None up to 923 K in rev-vdW-DF2, r²SCAN+rVV10, optB88-vdW and RPBE. For this halide the functionals may err downhill. rev-vdW-DF2's enthalpy of 1/2 [CoCl2]2(g) → Co(s) + Cl2(g) at 25 °C is 0.99 eV, 40% under ωB97M-V's 1.66 (which uses the metal's measured sublimation), and optB88-vdW's is near it. So their growth, above all by the precursor alone, may be false or begin too cold. Any metal from the precursor by itself grows at this compound face's rates, though it would soon cover the face, so such growth may be false. The model doesn't let it, so any growth there may be false."}, {"member": "SiCl4 and then H2", "note": "None up to 923 K in RPBE. With shared crowding, none. At 500 °C in r²SCAN+rVV10 the deposit's ratio of Si to Co is over an eighth off 1, so some or all of it is another silicide or the metal, though it counts as CoSi. For this halide the functionals may err downhill. rev-vdW-DF2's enthalpy of 1/2 [CoCl2]2(g) → Co(s) + Cl2(g) at 25 °C is 0.99 eV, 40% under ωB97M-V's 1.66 (which uses the metal's measured sublimation), and optB88-vdW's is near it. So their growth, above all by the precursor alone, may be false or begin too cold. Any metal from the precursor by itself grows at this compound face's rates, though it would soon cover the face, so such growth may be false. The model doesn't let it, so any growth there may be false. Whether the film grows up to 400 °C in rev-vdW-DF2 is reversed if a metal atom can join or leave the film with one halogen, as at a kink.", "rev-vdW-DF2": 448.0, "optB88-vdW": 448.0}, {"member": "SiH2Cl2", "note": "None up to 923 K in rev-vdW-DF2, r²SCAN+rVV10, optB88-vdW and RPBE. For this halide the functionals may err downhill. rev-vdW-DF2's enthalpy of 1/2 [CoCl2]2(g) → Co(s) + Cl2(g) at 25 °C is 0.99 eV, 40% under ωB97M-V's 1.66 (which uses the metal's measured sublimation), and optB88-vdW's is near it. So their growth, above all by the precursor alone, may be false or begin too cold. Any metal from the precursor by itself grows at this compound face's rates, though it would soon cover the face, so such growth may be false. The model doesn't let it, so any growth there may be false."}, {"member": "SiH2I2", "note": "None up to 923 K in rev-vdW-DF2, r²SCAN+rVV10, optB88-vdW and RPBE. For this halide the functionals may err downhill. rev-vdW-DF2's enthalpy of 1/2 [CoCl2]2(g) → Co(s) + Cl2(g) at 25 °C is 0.99 eV, 40% under ωB97M-V's 1.66 (which uses the metal's measured sublimation), and optB88-vdW's is near it. So their growth, above all by the precursor alone, may be false or begin too cold. Any metal from the precursor by itself grows at this compound face's rates, though it would soon cover the face, so such growth may be false. The model doesn't let it, so any growth there may be false. Such swings need the model's uniform layer, and may not be real. Whether the film grows up to 400 °C in rev-vdW-DF2 is reversed if a metal atom can join or leave the film with one halogen, as at a kink."}, {"member": "SiH3CH3", "note": "None up to 923 K in rev-vdW-DF2, r²SCAN+rVV10, optB88-vdW and RPBE. For this halide the functionals may err downhill. rev-vdW-DF2's enthalpy of 1/2 [CoCl2]2(g) → Co(s) + Cl2(g) at 25 °C is 0.99 eV, 40% under ωB97M-V's 1.66 (which uses the metal's measured sublimation), and optB88-vdW's is near it. So their growth, above all by the precursor alone, may be false or begin too cold. Any metal from the precursor by itself grows at this compound face's rates, though it would soon cover the face, so such growth may be false. The model doesn't let it, so any growth there may be false. At 125 °C in rev-vdW-DF2 the cycles don't settle, but swing, and their mean is given. Such swings need the model's uniform layer, and may not be real."}, {"member": "SiH3Cl", "note": "None up to 923 K in rev-vdW-DF2, r²SCAN+rVV10, optB88-vdW and RPBE. For this halide the functionals may err downhill. rev-vdW-DF2's enthalpy of 1/2 [CoCl2]2(g) → Co(s) + Cl2(g) at 25 °C is 0.99 eV, 40% under ωB97M-V's 1.66 (which uses the metal's measured sublimation), and optB88-vdW's is near it. So their growth, above all by the precursor alone, may be false or begin too cold. Any metal from the precursor by itself grows at this compound face's rates, though it would soon cover the face, so such growth may be false. The model doesn't let it, so any growth there may be false."}, {"member": "SiH3N(CH3)2", "note": "None up to 923 K in rev-vdW-DF2, r²SCAN+rVV10, optB88-vdW and RPBE. For this halide the functionals may err downhill. rev-vdW-DF2's enthalpy of 1/2 [CoCl2]2(g) → Co(s) + Cl2(g) at 25 °C is 0.99 eV, 40% under ωB97M-V's 1.66 (which uses the metal's measured sublimation), and optB88-vdW's is near it. So their growth, above all by the precursor alone, may be false or begin too cold. Any metal from the precursor by itself grows at this compound face's rates, though it would soon cover the face, so such growth may be false. The model doesn't let it, so any growth there may be false. Such swings need the model's uniform layer, and may not be real."}, {"member": "SiH4", "note": "None up to 923 K in rev-vdW-DF2, r²SCAN+rVV10, optB88-vdW and RPBE. For this halide the functionals may err downhill. rev-vdW-DF2's enthalpy of 1/2 [CoCl2]2(g) → Co(s) + Cl2(g) at 25 °C is 0.99 eV, 40% under ωB97M-V's 1.66 (which uses the metal's measured sublimation), and optB88-vdW's is near it. So their growth, above all by the precursor alone, may be false or begin too cold. Any metal from the precursor by itself grows at this compound face's rates, though it would soon cover the face, so such growth may be false. The model doesn't let it, so any growth there may be false. At 125 °C in optB88-vdW the cycles don't settle, but swing, and their mean is given. Such swings need the model's uniform layer, and may not be real."}, {"member": "SiH4 and then H2", "note": "None up to 923 K in rev-vdW-DF2, r²SCAN+rVV10 and optB88-vdW. Perhaps lower in RPBE. At 50 °C in RPBE the deposit's ratio of Si to Co is over an eighth off 1, so some or all of it is another silicide or the metal, though it counts as CoSi. For this halide the functionals may err downhill. rev-vdW-DF2's enthalpy of 1/2 [CoCl2]2(g) → Co(s) + Cl2(g) at 25 °C is 0.99 eV, 40% under ωB97M-V's 1.66 (which uses the metal's measured sublimation), and optB88-vdW's is near it. So their growth, above all by the precursor alone, may be false or begin too cold. Any metal from the precursor by itself grows at this compound face's rates, though it would soon cover the face, so such growth may be false. The model doesn't let it, so any growth there may be false. Such swings need the model's uniform layer, and may not be real.", "RPBE": 323.0}, {"member": "SiHCl3 and then H2", "note": "With shared crowding, 573 K. For this halide the functionals may err downhill. rev-vdW-DF2's enthalpy of 1/2 [CoCl2]2(g) → Co(s) + Cl2(g) at 25 °C is 0.99 eV, 40% under ωB97M-V's 1.66 (which uses the metal's measured sublimation), and optB88-vdW's is near it. So their growth, above all by the precursor alone, may be false or begin too cold. Any metal from the precursor by itself grows at this compound face's rates, though it would soon cover the face, so such growth may be false. The model doesn't let it, so any growth there may be false. Growth counts as self-limited at 500 to 650 °C in r²SCAN+rVV10, though it's unlimited at a lower temperature. Only thresholds tell the two apart, so it may still rise in step with the dose.", "rev-vdW-DF2": 448.0, "optB88-vdW": 448.0, "RPBE": 548.0}]}, {"quantity": "the width of the film's window of self-limited growth up to 400 °C, in K (25 for each temperature in it)", "methods_and_checks": ["Our own mean-field simulations of thermal ALD on one face of the film, every 25 °C from 50 to 650 °C, with rate constants from plane-wave DFT: rev-vdW-DF2's structures and vibrations, and each functional's single points. The model has only the film's own surface and buries free carbon only where a quantity says so, so it can miss the decomposition that ends a real window. It assumes that by-products never return, so that an uphill cycle can run, that a dose of Si or B limits itself, and that just one layer of a compound film can react in a cycle, and mixes freely. It also assumes that H and a co-reactant's own species don't crowd the precursor's, though in DFT's layers they do. Many windows rest on that, so a note gives rev-vdW-DF2's value with shared crowding where it differs. Each cycle has its own list of steps, whose choice can change a carbon-bearing precursor's growth hundreds of times, and decide whether there is any. A full layer can jam, since a step's products need their whole size in it, which can give a false lack of growth. Growth can be very sensitive to those sizes: making one residue 7% smaller cut one cycle's a hundredfold, and giving fragments that differ only in H their own sizes, in place of one, moved some onsets by over 200 K, in several functionals alike. Growth counts as the film's where it's near its composition, the precursor doesn't go on depositing with its residues, and no one foreign solid stays favoured, with over one atom a nm² of its foreign elements on the face, through all the doses (in unlimited growth, the precursor's) of the last cycle, or of most of the last ones where they swing. One usually is after some dose, so a real film may be impure. Growth doesn't count as self-limited where a longer dose of the precursor, or of a co-reactant with Al or Zn, was found to raise the deposit steeply, to several layers. All four functionals put every checked deposition from a halide, a carbonyl or RuO4 too far uphill, by about half of its enthalpy's mean size, so a lack of growth, or etching, may be false even where they agree. This model missed our pass mark against published processes (70% of each outcome right, and temperatures within 50 K, better than guessing their median and 75% in order). So did an earlier version, whose cases guided its changes. It ran at its own doses, on flat faces, and is fitted to no case, but wasn't built blind to any. Growth counted, self-limited or not, at any temperature that the paper tried, unless one foreign solid stayed favoured. The figures are rev-vdW-DF2's. Its new cases are too few for a pass. Of 6 processes that grew the metal, it grew it in 3, but all of those are just old cases with one more dose. In 6 that grew an oxide or a nitride, it grew no metal, but nothing else either. For 7 precursors, its temperatures of decomposition were a mean 219 K from the published ones (42% of the absolute temperature; +162 K with its sign), or 120 K (23%; +40 K) if their carbon can become graphite, against 85 K for guessing their median. Many of the published ones are only upper bounds, and one is disputed. On the old cases, which are no test of the changes, it grew the metal in 19 of the 24 that did (RPBE in 4, and rev-vdW-DF2 in 2 if every adsorbate crowds every other), and wrongly in 3 of the 11 that didn't. It was off by 78 K (16%; +58 K) in 18 lowest reported temperatures of growth, against 47 K for guessing, and by 267 K (50%; +255 K) in 8 of decomposition, or 126 K (24%; +37 K) with graphite, against 86 K. Temperatures outside 50 to 650 °C count as those ends, and without graphite 9 of the 15 precursors didn't decompose below 650 °C. Most of the processes that grew the metal burn the ligands of Ru, Rh or Ir, and none confirms the model's growth from a chloride, or of a silicide or an aluminide. The model also missed our pass mark on published processes for Co, Cu, Ni, Pt, W and four nitrides, with no silicide or aluminide among them. They were listed beforehand, but the model was then changed after runs on closely related cycles, and a few weren't calculated. In rev-vdW-DF2 it grew the metal in 13 of 15 that did (7 if every adsorbate crowds every other, and 4 in RPBE), though two of those were only a Cu precursor's own decomposition. The count stayed at 13 until more of nitrogen's steps were added, which made it 14, but that came after these results had been seen, so the gain is no test. It grew the metal in just 2 of 12 more that had been set aside as poorer tests. It grew a conducting nitride in 2 of 10 that did, and only from 450 °C. Of 28 that gave an oxide, another nitride or nothing, it wrongly grew the conductor in 11 (4 with that crowding), and nothing in 14. With O₂ or O₃ as the only co-reactant, all 12 processes of Co, Cu, Ni and W really gave oxides, but it gave the metal in 7. It was off by a mean 122 K (23% of the absolute temperature; +89 K with its sign) in 11 lowest reported temperatures of growth, most of all on the nitrides, against 79 K for guessing their median. In 11 temperatures of decomposition, many only bounds and none on Cu or Ni, it was off by 264 K (51%; +264 K), or 135 K (26%; +84 K) with graphite, against 66 K. Those figures count as 650 °C the 2 that didn't grow below that, and the 7 that didn't decompose (1 with graphite)."], "members": [{"member": "Si2Cl6 and then H2", "note": "With shared crowding, 0 K. For this halide the functionals may err downhill. rev-vdW-DF2's enthalpy of 1/2 [CoCl2]2(g) → Co(s) + Cl2(g) at 25 °C is 0.99 eV, 40% under ωB97M-V's 1.66 (which uses the metal's measured sublimation), and optB88-vdW's is near it. So their growth, above all by the precursor alone, may be false or begin too cold. Any metal from the precursor by itself grows at this compound face's rates, though it would soon cover the face, so such growth may be false. The model doesn't let it, so any growth there may be false. Growth counts as self-limited at 375 to 600 °C in r²SCAN+rVV10, though it's unlimited at a lower temperature. Only thresholds tell the two apart, so it may still rise in step with the dose.", "RPBE": 0.0}, {"member": "Si2H6", "note": "For this halide the functionals may err downhill. rev-vdW-DF2's enthalpy of 1/2 [CoCl2]2(g) → Co(s) + Cl2(g) at 25 °C is 0.99 eV, 40% under ωB97M-V's 1.66 (which uses the metal's measured sublimation), and optB88-vdW's is near it. So their growth, above all by the precursor alone, may be false or begin too cold. Any metal from the precursor by itself grows at this compound face's rates, though it would soon cover the face, so such growth may be false. The model doesn't let it, so any growth there may be false. Whether the film grows up to 400 °C in rev-vdW-DF2 is reversed if a metal atom can join or leave the film with one halogen, as at a kink.", "rev-vdW-DF2": 0.0, "r²SCAN+rVV10": 0.0, "optB88-vdW": 0.0, "RPBE": 0.0}, {"member": "Si3H8", "note": "For this halide the functionals may err downhill. rev-vdW-DF2's enthalpy of 1/2 [CoCl2]2(g) → Co(s) + Cl2(g) at 25 °C is 0.99 eV, 40% under ωB97M-V's 1.66 (which uses the metal's measured sublimation), and optB88-vdW's is near it. So their growth, above all by the precursor alone, may be false or begin too cold. Any metal from the precursor by itself grows at this compound face's rates, though it would soon cover the face, so such growth may be false. The model doesn't let it, so any growth there may be false.", "rev-vdW-DF2": 0.0, "r²SCAN+rVV10": 0.0, "optB88-vdW": 0.0, "RPBE": 0.0}, {"member": "SiCl4 and then H2", "note": "With shared crowding, 0 K. At 500 °C in r²SCAN+rVV10 the deposit's ratio of Si to Co is over an eighth off 1, so some or all of it is another silicide or the metal, though it counts as CoSi. For this halide the functionals may err downhill. rev-vdW-DF2's enthalpy of 1/2 [CoCl2]2(g) → Co(s) + Cl2(g) at 25 °C is 0.99 eV, 40% under ωB97M-V's 1.66 (which uses the metal's measured sublimation), and optB88-vdW's is near it. So their growth, above all by the precursor alone, may be false or begin too cold. Any metal from the precursor by itself grows at this compound face's rates, though it would soon cover the face, so such growth may be false. The model doesn't let it, so any growth there may be false. Whether the film grows up to 400 °C in rev-vdW-DF2 is reversed if a metal atom can join or leave the film with one halogen, as at a kink.", "RPBE": 0.0}, {"member": "SiH2Cl2", "note": "For this halide the functionals may err downhill. rev-vdW-DF2's enthalpy of 1/2 [CoCl2]2(g) → Co(s) + Cl2(g) at 25 °C is 0.99 eV, 40% under ωB97M-V's 1.66 (which uses the metal's measured sublimation), and optB88-vdW's is near it. So their growth, above all by the precursor alone, may be false or begin too cold. Any metal from the precursor by itself grows at this compound face's rates, though it would soon cover the face, so such growth may be false. The model doesn't let it, so any growth there may be false.", "rev-vdW-DF2": 0.0, "r²SCAN+rVV10": 0.0, "optB88-vdW": 0.0, "RPBE": 0.0}, {"member": "SiH2I2", "note": "For this halide the functionals may err downhill. rev-vdW-DF2's enthalpy of 1/2 [CoCl2]2(g) → Co(s) + Cl2(g) at 25 °C is 0.99 eV, 40% under ωB97M-V's 1.66 (which uses the metal's measured sublimation), and optB88-vdW's is near it. So their growth, above all by the precursor alone, may be false or begin too cold. Any metal from the precursor by itself grows at this compound face's rates, though it would soon cover the face, so such growth may be false. The model doesn't let it, so any growth there may be false. Such swings need the model's uniform layer, and may not be real. Whether the film grows up to 400 °C in rev-vdW-DF2 is reversed if a metal atom can join or leave the film with one halogen, as at a kink.", "rev-vdW-DF2": 0.0, "r²SCAN+rVV10": 0.0, "optB88-vdW": 0.0, "RPBE": 0.0}, {"member": "SiH3CH3", "note": "For this halide the functionals may err downhill. rev-vdW-DF2's enthalpy of 1/2 [CoCl2]2(g) → Co(s) + Cl2(g) at 25 °C is 0.99 eV, 40% under ωB97M-V's 1.66 (which uses the metal's measured sublimation), and optB88-vdW's is near it. So their growth, above all by the precursor alone, may be false or begin too cold. Any metal from the precursor by itself grows at this compound face's rates, though it would soon cover the face, so such growth may be false. The model doesn't let it, so any growth there may be false. At 125 °C in rev-vdW-DF2 the cycles don't settle, but swing, and their mean is given. Such swings need the model's uniform layer, and may not be real.", "rev-vdW-DF2": 0.0, "r²SCAN+rVV10": 0.0, "optB88-vdW": 0.0, "RPBE": 0.0}, {"member": "SiH3Cl", "note": "For this halide the functionals may err downhill. rev-vdW-DF2's enthalpy of 1/2 [CoCl2]2(g) → Co(s) + Cl2(g) at 25 °C is 0.99 eV, 40% under ωB97M-V's 1.66 (which uses the metal's measured sublimation), and optB88-vdW's is near it. So their growth, above all by the precursor alone, may be false or begin too cold. Any metal from the precursor by itself grows at this compound face's rates, though it would soon cover the face, so such growth may be false. The model doesn't let it, so any growth there may be false.", "rev-vdW-DF2": 0.0, "r²SCAN+rVV10": 0.0, "optB88-vdW": 0.0, "RPBE": 0.0}, {"member": "SiH3N(CH3)2", "note": "For this halide the functionals may err downhill. rev-vdW-DF2's enthalpy of 1/2 [CoCl2]2(g) → Co(s) + Cl2(g) at 25 °C is 0.99 eV, 40% under ωB97M-V's 1.66 (which uses the metal's measured sublimation), and optB88-vdW's is near it. So their growth, above all by the precursor alone, may be false or begin too cold. Any metal from the precursor by itself grows at this compound face's rates, though it would soon cover the face, so such growth may be false. The model doesn't let it, so any growth there may be false. Such swings need the model's uniform layer, and may not be real.", "rev-vdW-DF2": 0.0, "r²SCAN+rVV10": 0.0, "optB88-vdW": 0.0, "RPBE": 0.0}, {"member": "SiH4", "note": "For this halide the functionals may err downhill. rev-vdW-DF2's enthalpy of 1/2 [CoCl2]2(g) → Co(s) + Cl2(g) at 25 °C is 0.99 eV, 40% under ωB97M-V's 1.66 (which uses the metal's measured sublimation), and optB88-vdW's is near it. So their growth, above all by the precursor alone, may be false or begin too cold. Any metal from the precursor by itself grows at this compound face's rates, though it would soon cover the face, so such growth may be false. The model doesn't let it, so any growth there may be false. At 125 °C in optB88-vdW the cycles don't settle, but swing, and their mean is given. Such swings need the model's uniform layer, and may not be real.", "rev-vdW-DF2": 0.0, "r²SCAN+rVV10": 0.0, "optB88-vdW": 0.0, "RPBE": 0.0}, {"member": "SiH4 and then H2", "note": "At 50 °C in RPBE the deposit's ratio of Si to Co is over an eighth off 1, so some or all of it is another silicide or the metal, though it counts as CoSi. For this halide the functionals may err downhill. rev-vdW-DF2's enthalpy of 1/2 [CoCl2]2(g) → Co(s) + Cl2(g) at 25 °C is 0.99 eV, 40% under ωB97M-V's 1.66 (which uses the metal's measured sublimation), and optB88-vdW's is near it. So their growth, above all by the precursor alone, may be false or begin too cold. Any metal from the precursor by itself grows at this compound face's rates, though it would soon cover the face, so such growth may be false. The model doesn't let it, so any growth there may be false. Such swings need the model's uniform layer, and may not be real.", "rev-vdW-DF2": 0.0, "r²SCAN+rVV10": 0.0, "optB88-vdW": 0.0}, {"member": "SiHCl3 and then H2", "note": "With shared crowding, 75 K. For this halide the functionals may err downhill. rev-vdW-DF2's enthalpy of 1/2 [CoCl2]2(g) → Co(s) + Cl2(g) at 25 °C is 0.99 eV, 40% under ωB97M-V's 1.66 (which uses the metal's measured sublimation), and optB88-vdW's is near it. So their growth, above all by the precursor alone, may be false or begin too cold. Any metal from the precursor by itself grows at this compound face's rates, though it would soon cover the face, so such growth may be false. The model doesn't let it, so any growth there may be false. Growth counts as self-limited at 500 to 650 °C in r²SCAN+rVV10, though it's unlimited at a lower temperature. Only thresholds tell the two apart, so it may still rise in step with the dose.", "RPBE": 50.0}]}]}